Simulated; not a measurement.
{"film": "amorphous Ga₂O₃", "defect": "an oxygen vacancy", "series": "Oxygen vacancies in amorphous Ga₂O₃, from site to site", "method": "Plane-wave PAW DFT in our DFT code, at the one k-point (¼, ¼, ¼) and at the film's own fixed lattice. r²SCAN found the structures, with the middle of a smooth cutoff at 330 eV in the searches and then at 540 eV. HSE06, DD-PBE0 and HISS are single points at those structures, at 510 eV. DD-PBE0 has 1/ε∞ = 0.307 of exact exchange, by the film's calculated ε∞, and HISS is a double range-separated hybrid. An even number of electrons was relaxed without spin, and then tested for a lower magnetic state in r²SCAN, but in the hybrids only at saddles with a narrow gap. \"HSE06, relaxed\" is no single point, but has each structure converged again in HSE06. At each charge DFT relaxed starting structures about the site, and for a full shell that stayed there a learned potential proposed more. The lowest form at the site was taken, which needn't be the lowest in the cell. Where hops were searched, it then settled, step by step, into any lower minimum that it reaches with its electrons kept, either over less than 0.2 eV or, if that minimum is no hop away, by a way no higher than its lowest hop. Values are for the settled form unless they say otherwise. A vacancy lies at that O site of the perfect film which is left over when all O are matched to those by the least movement, so it can move while trapped electrons stay on some of the same metals. An ionised one often settles at another site, and its main level then includes that move. Annealing, which wasn't done, would let an ionised one find lower sites and the glass close up further about it, and so raise its levels. A hop moves an O or H by over 1.5 Å to another site, or changes what an H is bonded to. It keeps any trapped electrons at every minimum and saddle on its way, and in r²SCAN has a barrier back of at least 0.15 eV. Its barrier is r²SCAN's highest saddle over the start, with no zero-point energy or correction for images. Where it has several, those within 0.1 eV of that one were tested too, and some lower ones, as where its prefactor is large. Its rate adds the waiting time over any of them that lengthens the wait by a quarter or more in some method. An untested one may still be the slowest. A rate is along that one way, and counts no time in any minimum but the start. A hop's end may fall further. A single hop may be undone, so these aren't the activation energies of diffusion. Climbing-image nudged elastic bands (NEBs) ran towards the likeliest neighbouring minima. A saddle was sought at each hump, and any that converged was relaxed down both sides, until saddles, or NEBs with no hump, joined the two ends, or a few rounds had run. The lowest hops found are given, with each sort of end in turn. Rates are from harmonic transition-state theory with quantum modes and no thermal expansion, times Skodje and Truhlar's tunnelling factor for a parabolic barrier. A prefactor is one saddle's rate divided by exp(−barrier/kT), so it includes the zero-point energy, which the barrier leaves out. Every method's rate has r²SCAN's prefactor, in which any other mode within 15 cm⁻¹ of zero counts as 15. The modes are the whole cell's, at the lower cutoff. Structures and charges are r²SCAN's. In, Ga and Zn count as bonded to O within 2.65, 2.35 and 2.5 Å, and to H within 2.45, 2.2 and 2.25. A bond to O is broken or made if it passes that by 0.15 Å on both sides. Coordinates are in Å from the O, the vacant site, the H or the middle of two H.", "film's_making": "The film is modelled by 8 cubic, periodic and stoichiometric cells of 180 atoms, with no surface and no hydrogen of their own. A learned potential cooled each from a melt, at 10 K/ps from 1,900 to 700 K, at no pressure. r²SCAN relaxed the cells to zero pressure, though a cube keeps a shear stress of about 1 GPa, and aged them: it put a vacancy (neutral, and +2) or a proton at each O, or a hydride beside each metal atom, relaxed, undid that and relaxed again, and kept any form that was over 0.04 eV lower with no O–O or metal–metal bond. A wider search can still find lower ones. A sputtered or ALD film isn't made so, and its structure may differ.", "known_errors": "At 34 sites r²SCAN's search was repeated with twice the effort and another seed. Of their 50 lowest barriers, 37 stayed within 0.05 eV. The rest moved by a median of 24%, and three several-fold, mostly as the defect began in another form. At the full cutoff and with opposite finite differences, 12 hops' r²SCAN prefactors moved by 0.08 of a decade (root mean square; 20%), but the harmonic approximation itself wasn't tested. Converged again in cells eight times as large, in r²SCAN at the lower cutoff, 61 barriers moved by 0.10 eV (root mean square; 12% of their mean), and most where the defect rearranges the film widely. Nine more had saddles whose filled level lay over r²SCAN's conduction edge or within 0.3 eV of it, and at least four of those ionised. Even with their electrons kept at the defect, the nine fell by 25% on average (17% in HSE06 at those structures), and two by over 75%. At the same structures, 31 r²SCAN barriers differed in VASP by 0.05 eV (root mean square; 6%). Against the RPA at the same structures, 36 barriers of defects with H were on average 12% lower in r²SCAN, and 7 to 8% in HSE06 and DD-PBE0, while HISS's scattered by 12%. For 24 of bare vacancies, the root mean square difference was 5% in HSE06 and DD-PBE0, 10% in r²SCAN and 14% in HISS. ", "lab_check": "We found no measured barrier or rate that is known to be this defect's, so these values are unchecked. Models of films' anneals and transistors' drift that were built on like calculations have missed their tests against measurements.", "cell": {"atoms": "Ga72 O108", "side_Å": 12.8, "film's_density_g/cm³": 5.26}, "site": "cell 7, site 166 (Ga3), an O that was chosen at random, apart from its cell's others", "charges": [{"charge": "+2", "start": {"vacant_O_site_in_the_perfect_film,_which_isn't_the_chosen_one": {"its_metals_(and_how_many_O_each_has)": "Ga at 1.84 Å (4 O), Ga at 1.87 Å (5 O), Ga at 2.06 Å (5 O)", "Bader_charge_e": -1.33, "electron's_potential_energy_over_the_mean_at_O_eV": 0.32}}, "search": "18 relaxations at neighbouring places, 64 NEBs and 69 saddles", "hops": [{"hop": "the vacancy moves", "saddles_on_the_way": 3, "at_the_highest": "a rearrangement on the way", "film's_change": {"furthest_move": "O by 2.17 Å", "move_over_0.5_Å": "4 O and 3 Ga", "bonds_broken": "7 Ga–O", "bonds_made": "8 Ga–O"}, "saddle": {"its_unstable_mode_moves_most": "O", "moving_O's_metals": "Ga at 1.81 Å (4 O), Ga at 1.91 Å (5 O)", "atoms_within_3.5_Å_of_the_moving_O_xyz": "O 0.00 0.00 0.00; Ga 0.97 -1.37 -0.66; Ga -0.97 -0.10 1.64; Ga 1.46 1.64 1.17; O -1.59 1.67 0.98; Ga -0.86 2.28 -0.58; O 0.58 0.63 2.41; O 1.08 2.38 -0.80; O 2.57 -0.51 -1.22; O 0.27 -1.63 -2.41; Ga 2.06 1.10 -1.84; O 1.42 -2.56 0.64; O -1.42 1.58 -2.16; O -2.83 -1.46 0.96; O -1.12 -3.20 0.17; O -0.67 -1.68 2.93", "imaginary_wavenumber_cm⁻¹": 95}, "end": {"metals_about_the_emptied_site": "Ga3"}, "end_over_the_start_eV": {"r²SCAN": 0.31, "HSE06": 0.27, "DD-PBE0": 0.26, "HISS": 0.17, "HSE06, relaxed": 0.25}, "barrier_eV": {"r²SCAN": 0.62, "HSE06": 0.65, "DD-PBE0": 0.69, "HISS": 0.68, "HSE06, relaxed": 0.65}, "barrier's_range_across_methods": {"eV": 0.06, "percent_of_their_mean": 9}, "zero-point_change_eV": -0.06, "other_saddles_that_slow_it": [{"over_r²SCAN's_highest_eV": {"r²SCAN": -0.09, "HSE06": -0.13, "DD-PBE0": -0.15, "HISS": -0.2}, "imaginary_wavenumber_cm⁻¹": 93, "zero-point_change_eV": -0.03, "prefactor_THz": {"100 °C": 21.0, "250 °C": 20.0, "400 °C": 20.0}}], "rates": {"100 °C": {"prefactor_THz": 98.0, "log10_of_the_rate_per_second": {"r²SCAN": 5.4, "HSE06": 5.2, "DD-PBE0": 4.7, "HISS": 4.8, "HSE06, relaxed": 5.2}, "range_in_decades": 0.7}, "250 °C": {"prefactor_THz": 84.0, "log10_of_the_rate_per_second": {"r²SCAN": 7.7, "HSE06": 7.6, "DD-PBE0": 7.2, "HISS": 7.3, "HSE06, relaxed": 7.6}, "range_in_decades": 0.5}, "400 °C": {"prefactor_THz": 79.0, "log10_of_the_rate_per_second": {"r²SCAN": 8.9, "HSE06": 8.9, "DD-PBE0": 8.6, "HISS": 8.7, "HSE06, relaxed": 8.9}, "range_in_decades": 0.3}}, "notes": ["Its rates count the other saddle given too, while the barrier and the prefactor beside them are those of r²SCAN's highest alone. A height over it is from single points at both saddles, as the search left them, with spin tested only at a narrow gap. Relaxed HSE06 takes HSE06's."]}, {"hop": "the vacancy moves", "saddles_on_the_way": 4, "film's_change": {"furthest_move": "O by 2.64 Å", "move_over_0.5_Å": "2 O and 3 Ga", "bonds_broken": "5 Ga–O", "bonds_made": "6 Ga–O"}, "saddle": {"its_unstable_mode_moves_most": "O", "moving_O's_metals": "Ga at 1.78 Å (4 O), Ga at 1.80 Å (4 O)", "atoms_within_3.5_Å_of_the_moving_O_xyz": "O 0.00 0.00 0.00; Ga -0.75 1.12 -1.17; Ga 1.26 0.12 1.28; O 0.61 -1.38 2.14; O -1.10 -2.41 -0.23; O 0.75 1.37 -2.21; Ga -1.05 -1.99 1.54; Ga 1.78 -0.20 -2.13; O -1.66 0.13 -2.43; Ga 0.63 -2.80 -0.83; O 1.37 1.82 1.98; O 2.16 -1.79 -1.31; O 3.01 -0.23 0.93; O -1.50 2.74 -0.68", "imaginary_wavenumber_cm⁻¹": 126}, "end": {"metals_about_the_emptied_site": "Ga3"}, "end_over_the_start_eV": {"r²SCAN": 0.34, "HSE06": 0.28, "DD-PBE0": 0.26, "HISS": 0.19, "HSE06, relaxed": 0.28}, "barrier_eV": {"r²SCAN": 0.67, "HSE06": 0.6, "DD-PBE0": 0.59, "HISS": 0.52, "HSE06, relaxed": 0.61}, "barrier's_range_across_methods": {"eV": 0.15, "percent_of_their_mean": 26}, "zero-point_change_eV": 0.02, "other_saddles_that_slow_it": [{"over_r²SCAN's_highest_eV": {"r²SCAN": -0.01, "HSE06": 0.06, "DD-PBE0": 0.12, "HISS": 0.19}, "imaginary_wavenumber_cm⁻¹": 87, "zero-point_change_eV": -0.05, "prefactor_THz": {"100 °C": 84.0, "250 °C": 76.0, "400 °C": 73.0}}, {"over_r²SCAN's_highest_eV": {"r²SCAN": -0.07, "HSE06": 0.04, "DD-PBE0": 0.11, "HISS": 0.21}, "imaginary_wavenumber_cm⁻¹": 76, "zero-point_change_eV": -0.07, "prefactor_THz": {"100 °C": 70.0, "250 °C": 57.0, "400 °C": 52.0}}], "rates": {"100 °C": {"prefactor_THz": 1.3, "log10_of_the_rate_per_second": {"r²SCAN": 3.0, "HSE06": 3.9, "DD-PBE0": 3.8, "HISS": 3.8, "HSE06, relaxed": 3.8}, "range_in_decades": 0.9}, "250 °C": {"prefactor_THz": 1.6, "log10_of_the_rate_per_second": {"r²SCAN": 5.7, "HSE06": 6.3, "DD-PBE0": 6.3, "HISS": 6.5, "HSE06, relaxed": 6.3}, "range_in_decades": 0.7}, "400 °C": {"prefactor_THz": 1.7, "log10_of_the_rate_per_second": {"r²SCAN": 7.2, "HSE06": 7.7, "DD-PBE0": 7.7, "HISS": 7.9, "HSE06, relaxed": 7.6}, "range_in_decades": 0.7}}, "notes": ["Its rates count the other saddles given too, while the barrier and the prefactor beside them are those of r²SCAN's highest alone. A height over it is from single points at both saddles, as the search left them, with spin tested only at a narrow gap. Relaxed HSE06 takes HSE06's."]}, {"hop": "the vacancy moves", "saddles_on_the_way": 5, "film's_change": {"furthest_move": "O by 2.60 Å", "move_over_0.5_Å": "6 O and 8 Ga", "bonds_broken": "8 Ga–O", "bonds_made": "13 Ga–O"}, "saddle": {"its_unstable_mode_moves_most": "O", "moving_O's_metals": "Ga at 1.79 Å (4 O), Ga at 1.88 Å (5 O)", "atoms_within_3.5_Å_of_the_moving_O_xyz": "O 0.00 0.00 0.00; Ga -1.10 0.06 1.41; Ga -0.12 -0.56 -1.79; O 1.22 0.78 -2.15; Ga 2.61 0.29 0.04; O 0.24 -2.33 -1.32; O -1.54 0.97 -2.22; O 2.03 1.98 0.56; O -0.65 1.47 2.47; O -1.38 -1.57 2.19; O -2.92 0.18 0.85; Ga -2.90 0.76 -0.87; Ga 1.04 2.18 2.09; Ga -0.05 2.18 -2.37; O 2.98 -1.03 -1.24; O 2.86 -0.30 1.84", "imaginary_wavenumber_cm⁻¹": 79}, "end": {"metals_about_the_emptied_site": "Ga3"}, "end_over_the_start_eV": {"r²SCAN": 0.09, "HSE06": 0.03, "DD-PBE0": 0.05, "HISS": 0.03, "HSE06, relaxed": 0.02}, "barrier_eV": {"r²SCAN": 1.0, "HSE06": 1.06, "DD-PBE0": 1.16, "HISS": 1.28, "HSE06, relaxed": 1.07}, "barrier's_range_across_methods": {"eV": 0.28, "percent_of_their_mean": 25}, "zero-point_change_eV": -0.08, "rates": {"100 °C": {"prefactor_THz": 19.0, "log10_of_the_rate_per_second": {"r²SCAN": -0.3, "HSE06": -1.0, "DD-PBE0": -2.3, "HISS": -4.0, "HSE06, relaxed": -1.2}, "range_in_decades": 3.8}, "250 °C": {"prefactor_THz": 13.0, "log10_of_the_rate_per_second": {"r²SCAN": 3.5, "HSE06": 2.9, "DD-PBE0": 2.0, "HISS": 0.8, "HSE06, relaxed": 2.8}, "range_in_decades": 2.7}, "400 °C": {"prefactor_THz": 12.0, "log10_of_the_rate_per_second": {"r²SCAN": 5.6, "HSE06": 5.1, "DD-PBE0": 4.4, "HISS": 3.5, "HSE06, relaxed": 5.0}, "range_in_decades": 2.1}}}]}, {"charge": "0", "start": {"vacant_O_site_in_the_perfect_film": {"its_metals_(and_how_many_O_each_has)": "Ga at 1.82 Å (4 O), Ga at 1.84 Å (4 O), Ga at 1.89 Å (5 O)", "Bader_charge_e": -1.33, "electron's_potential_energy_over_the_mean_at_O_eV": -0.24}, "trapped_electrons": {"of_the_highest_filled_level": "Ga with 3 O has 20% (and gains 0.69 e), Ga with 3 O has 17% (and gains 0.54 e)", "closest_of_those_metals": "Ga–Ga at 2.50 Å, against 3.11 in the perfect film"}}, "search": "13 relaxations at neighbouring places, 14 NEBs and 12 saddles", "ionising": "It can give electrons to the conduction band. In r²SCAN the lowest such way found has its top 1.91 eV over the start. That is only an upper bound, and has no rate, since the band lies well over its true edge at this k-point.", "hops": [{"hop": "the vacancy moves", "saddles_on_the_way": 2, "at_the_highest": "a rearrangement on the way", "film's_change": {"furthest_move": "O by 3.22 Å", "move_over_0.5_Å": "1 O", "bonds_broken": "4 Ga–O", "bonds_made": "3 Ga–O"}, "saddle": {"its_unstable_mode_moves_most": "O", "moving_O's_metals": "Ga at 1.96 Å (5 O), Ga at 2.00 Å (4 O), Ga at 2.01 Å (4 O), Ga at 2.09 Å (4 O)", "atoms_within_3.5_Å_of_the_moving_O_xyz": "O 0.00 0.00 0.00; Ga 1.22 0.46 -1.47; Ga 0.67 0.84 1.69; Ga 0.46 -1.94 -0.24; Ga -1.45 1.51 0.04; O 2.04 -1.17 -0.85; O -0.16 -0.43 2.75; O 0.02 2.08 -1.88; O -2.17 0.86 -1.55; O -2.39 0.52 1.38; O 2.47 0.54 1.53; O -0.40 -2.38 -1.89; Ga -1.91 -1.10 2.32; O 0.99 -0.20 -3.22; O 2.62 1.76 -1.43; O 0.69 -3.24 1.04", "imaginary_wavenumber_cm⁻¹": 206}, "end": {"trapped_electrons": {"of_the_highest_filled_level": "Ga with 3 O has 27% (and gains 0.73 e), Ga with 4 O has 17% (and gains 0.47 e)", "closest_of_those_metals": "Ga–Ga at 2.63 Å, against 3.24 in the perfect film"}, "metals_about_the_emptied_site": "Ga3"}, "end_over_the_start_eV": {"r²SCAN": -0.34, "HSE06": -0.4, "DD-PBE0": -0.44, "HISS": -0.54, "HSE06, relaxed": -0.4}, "barrier_eV": {"r²SCAN": 1.17, "HSE06": 1.46, "HSE06, relaxed": 1.47}, "barrier's_range_across_methods": {"eV": 0.29, "percent_of_their_mean": 21}, "zero-point_change_eV": -0.08, "notes": ["At the saddle, in DD-PBE0 and HISS, the electrons lie in the conduction band, so there is no value.", "At the saddle, in r²SCAN, HSE06 and relaxed HSE06, the highest filled level lies over the conduction edge or within 0.3 eV of it, so in a larger cell the band may take its electrons.", "At the saddle, in DD-PBE0 and HISS, two electrons are unpaired, though the structure was found without spin.", "At the saddle, the program warns of gap_may_close in DD-PBE0 and HISS."]}], "notes": ["Its first way out only rearranged the O about it, while its electrons stayed on the same two metals. The search went on past such minima, and counted them as its own site."]}], "note_on_the_runs": "A run of rough relaxations has up to four, with the time of all and the steps of the longest.", "run_times": ["rough r²SCAN relaxations of a search, in our DFT code, 10 runs (179 atoms): 35 to 487 s each on 8 vCPUs (AMD EPYC).", "rough r²SCAN bands, with their saddles and descents, in our DFT code, 77 runs (179 atoms): 121 to 1,983 s each on 8 vCPUs (AMD EPYC, Intel Xeon).", "r²SCAN saddle search and single point, in our DFT code, 7 runs (179 atoms): 223 to 1,528 s each on 8 vCPUs (AMD EPYC, Intel Xeon).", "single points in HSE06, DD-PBE0, HISS, with the search for lower states, in our DFT code, 6 runs (179 atoms): 35 to 47 s each on one H200.", "HSE06 saddle search and single point, in our DFT code, 3 runs (179 atoms): 24 to 32 s each on one H200.", "r²SCAN relaxation and single point, in our DFT code, 4 runs (179 atoms): 220 to 374 s each on 8 vCPUs (AMD EPYC, Intel Xeon).", "HSE06 relaxation and single point, in our DFT code, 3 runs (179 atoms): 22 to 24 s each on one H200.", "the whole cell's rough r²SCAN force constants, by finite differences, in our DFT code, 6 runs (179 atoms): 178 to 222 s each on one H200.", "rough r²SCAN bands, with their saddles and descents, in our DFT code (179 atoms): 18 s on one H100.", "single points in HSE06, DD-PBE0, HISS, with the search for lower states, in our DFT code, 2 runs (179 atoms): 45 to 239 s each on one H100.", "HSE06 saddle search and single point, in our DFT code (179 atoms): 27 s on one H100.", "HSE06 relaxation and single point, in our DFT code (179 atoms): 22 s on one H100.", "the whole cell's rough r²SCAN force constants, by finite differences, in our DFT code, 5 runs (179 atoms): 178 to 222 s each on one H100.", "single points in r²SCAN, HSE06, DD-PBE0, HISS, with the search for lower states, in our DFT code, 10 runs (179 atoms): 39 to 267 s each on one H100."]}